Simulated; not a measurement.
{"formula": "Ta2SiH", "space_group": "I4/mcm", "property": "plasma frequency and Fermi velocity", "method": {"name": "r²SCAN", "program": "The DFT code and BoltzTraP2 26.3.1", "known_error": "In our tests on 28 metals, its plasma frequencies missed the measured ones by 13% in the median and were mostly too high, most of all in the magnets Fe and FeSn, at 1.7 and 2.6 times the measured."}, "notes": ["BoltzTraP2 interpolated the bands from 480 irreducible k-points. The sums over the Fermi surface are at 300 K, without spin–orbit coupling. The plasma frequency is Drude's, unscreened. All electrons are taken to have one mean free path λ, which isn't calculated. Correlations that make electrons heavier are left out."], "values": {"plasma_frequency_eV": 4.7, "rms_fermi_velocity_1e5_m_per_s": 5.13, "resistivity_times_mean_free_path_1e-16_ohm_m2": 13.6, "lowest_plasma_frequency_eV": 4.2, "highest_plasma_frequency_eV": 5.56, "resistivity_times_mean_free_path_along_best_axis_1e-16_ohm_m2": 9.86, "resistivity_times_mean_free_path_along_worst_axis_1e-16_ohm_m2": 16.9}, "structure": {"cell": {"a": 6.185, "c": 5.196}, "sites": [["Ta", "8h", 0.1672, 0.6672, 0], ["Si", "4a", 0, 0, 0.25], ["H", "4b", 0, 0.5, 0.25]], "relaxed_in": "r²SCAN", "starting_structure": "a guess, made by putting other elements into another crystal's structure, and relaxing or resizing it with learned potentials"}, "ground_state": {"method": "r²SCAN", "program": "dft", "energy_above_hull_meV_per_atom": 0, "magnetic_order": "none"}, "notes_on_the_results": {"notes": ["The plasma frequency is 4.20 eV in the ab plane and 5.56 along c, with a root mean square of 4.70. On their own k-mesh, these sums have 0.40 states per eV and atom at the Fermi level.", "The resistivity times λ is 16.9 × 10⁻¹⁶ Ω m² in the ab plane and 9.86 along c, with a harmonic mean of 13.6."]}, "run_times": {"this_property": ["r²SCAN single point with band energies, 2 runs (8 atoms, 8×8×8 k-mesh): 5 s (bands at 75 k-points) and 9 s (bands at 196 k-points) on 4 vCPUs (AMD EPYC).", "r²SCAN single point with band energies, 3 runs (8 atoms, 8×8×8 k-mesh): from 4 s to 8 s (both of those: bands at 320 k-points) on 16 vCPUs (Intel Xeon), summing to 19 s.", "BoltzTraP2, band interpolation and Boltzmann transport, 3 runs (8 atoms, 6 bands): from 12 s (75 irreducible k-points) to 16 s (480 irreducible k-points) on 4 vCPUs (AMD EPYC), summing to 40 s.", "Together these used 8.7 vCPU-minutes."]}}